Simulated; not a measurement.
{"series": "Adsorption of HfCl4 on hexagonal La₂O₃(0001), beyond DFT", "what_changes": "how the surface is ended", "about": "These values are gathered from the members' own records, and the series may have further members that aren't given here. A pair of members is compared in the methods that have both. The methods disagree on it if two put it in opposite orders, each by more than any stated margin, and it's otherwise too close to tell if one is within that margin. Signs are counted likewise. A percentage is null where the mean size is within the margin. Agreement between methods doesn't show that they're right.", "quantities": [{"quantity": "adsorption energy, in eV", "methods_and_checks": ["Plane-wave PAW DFT, with one adsorbate in a periodic slab's cell. A learned potential proposed the poses, r²SCAN+rVV10 relaxed the best, and the other functionals took its lowest structure, which they relaxed again on metals and left as it was elsewhere, so another form may be lower in them. Each value is for the lowest structure found in which the adsorbate stays whole, counted from the clean slab and the free adsorbate, and is negative for binding. A member that reacted in every start, or in effect in its lowest structure, is missing. Reactions weren't searched for and no barrier was calculated, so a member with no remark on a lower product may be only metastable too. Members can also differ in their cell, as each one's coverage shows, and unlike surfaces in their slab's thickness and in how fully they're ended. The methods beyond DFT are single points on r²SCAN+rVV10's structures. The RPA takes the whole slab and PBEsol's orbitals, and rSE adds renormalised single excitations. A CCSD(T)-corrected value is RPA+rSE's on the slab, or failing that r²SCAN+rVV10's, plus CCSD(T)'s difference from it on a capped cluster."], "members": [{"member": "bare hexagonal La₂O₃(0001)", "note": "0.8 per nm²; Hf bonded to the surface's O at 1.89 Å; in r²SCAN+rVV10 its class is unchecked against measurements; in RPA+rSE its class is unchecked against measurements", "RPA+rSE": -2.68, "RPA": -2.7, "r²SCAN+rVV10": -2.9, "rev-vdW-DF2": -2.43, "RPBE-D3": -2.16, "HSE06-D3": -3.36, "ωB97M-V": -2.97}, {"member": "hydroxylated hexagonal La₂O₃(0001), with 10.0 OH per nm²", "note": "0.8 per nm²; Hf bonded to the surface's O at 1.97 Å, hydrogen-bonded, with 2 La–O and 1 O–H bonds of the slab opened; counted from a metastable form of the clean slab; in r²SCAN+rVV10 its class is unchecked against measurements; in RPA+rSE its class is unchecked against measurements", "RPA+rSE": -3.87, "RPA": -3.64, "r²SCAN+rVV10": -3.93, "rev-vdW-DF2": -3.45, "RPBE-D3": -3.19, "HSE06-D3": -4.26, "ωB97M-V": -4.03}], "agreement": {"margin": 0.05, "all methods": {"on_each_member's_sign": {"agree": 2, "disagree": 0}, "on_each_pair's_order": {"agree": 1, "disagree": 0}}, "RPA against RPA+rSE": {"on_each_member's_sign": {"agree": 2, "disagree": 0}, "on_each_pair's_order": {"agree": 1, "disagree": 0}, "mean_difference": 0.105, "mean_absolute_difference_as_percent_of_the_mean_size": 3.8, "mean_absolute_difference_in_changes_between_members_as_percent_of_their_mean_size": 21.0}, "r²SCAN+rVV10 against RPA+rSE": {"on_each_member's_sign": {"agree": 2, "disagree": 0}, "on_each_pair's_order": {"agree": 1, "disagree": 0}, "mean_difference": -0.14, "mean_absolute_difference_as_percent_of_the_mean_size": 4.3, "mean_absolute_difference_in_changes_between_members_as_percent_of_their_mean_size": 13.4}, "rev-vdW-DF2 against RPA+rSE": {"on_each_member's_sign": {"agree": 2, "disagree": 0}, "on_each_pair's_order": {"agree": 1, "disagree": 0}, "mean_difference": 0.335, "mean_absolute_difference_as_percent_of_the_mean_size": 10.2, "mean_absolute_difference_in_changes_between_members_as_percent_of_their_mean_size": 14.3}, "RPBE-D3 against RPA+rSE": {"on_each_member's_sign": {"agree": 2, "disagree": 0}, "on_each_pair's_order": {"agree": 1, "disagree": 0}, "mean_difference": 0.6, "mean_absolute_difference_as_percent_of_the_mean_size": 18.3, "mean_absolute_difference_in_changes_between_members_as_percent_of_their_mean_size": 13.4}, "HSE06-D3 against RPA+rSE": {"on_each_member's_sign": {"agree": 2, "disagree": 0}, "on_each_pair's_order": {"agree": 1, "disagree": 0}, "mean_difference": -0.535, "mean_absolute_difference_as_percent_of_the_mean_size": 16.3, "mean_absolute_difference_in_changes_between_members_as_percent_of_their_mean_size": 24.4}, "ωB97M-V against RPA+rSE": {"on_each_member's_sign": {"agree": 2, "disagree": 0}, "on_each_pair's_order": {"agree": 1, "disagree": 0}, "mean_difference": -0.225, "mean_absolute_difference_as_percent_of_the_mean_size": 6.9, "mean_absolute_difference_in_changes_between_members_as_percent_of_their_mean_size": 10.9}}}]}